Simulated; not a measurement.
{"series": "Core-level shifts of As in wurtzite GaN", "what_changes": "its site, its partner and the charge", "about": "These values are gathered from the members' own records, and the series may have further members that aren't given here. A pair of members is compared in the methods that have both. The methods disagree on it if two put it in opposite orders, each by more than any stated margin, and it's otherwise too close to tell if one is within that margin. Signs are counted likewise. A percentage is null where the mean size is within the margin. Agreement between methods doesn't show that they're right.", "quantities": [{"quantity": "its As 3d shift, against the line of As_Ga(+2) in the same crystal, in eV", "methods_and_checks": ["Each is a ΔSCF shift in VASP, with a whole core hole, on r²SCAN's structure in a cell of 156 sites, and is positive for a higher binding energy. A small v is a vacancy. This method missed its lab check: r²SCAN's shifts of hosts' atoms were a mean 56% off those measured for the same bonds at surfaces, at interfaces and in films, mostly too large at charged defects and too small at neutral ones, and its shifts of guests were 89% off. That of Si–H in silicon had the wrong sign, and no metal's line was checked. This PAW file for As freezes the shallow 3d shell that holds the hole, which can put its shifts off, above all beside O or F. "], "members": [{"member": "As_Ga(0)", "note": "The As has 3 N at 1.93 Å.", "r²SCAN": -2.29, "HSE06": -2.25, "PBEsol": -2.17}, {"member": "As_N(0)", "note": "The As has 4 Ga at 2.25 to 2.26 Å.", "r²SCAN": -5.09, "HSE06": -5.17, "PBEsol": -4.71}, {"member": "As_N–As_N(+2)", "note": "The As has 4 Ga at 2.31 to 2.49 Å and 1 As at 2.55 Å. With the hole the far atoms feel only part of the charge that they do of a hole in the perfect crystal (62% in r²SCAN and 65% in PBEsol). So some charge may have fallen towards that hole, or another final state may lie close by, and this shift is less sure.", "r²SCAN": -3.18, "HSE06": -3.11, "PBEsol": -2.92}, {"member": "As_N–As_N(0)", "note": "The As has 4 Ga at 2.24 to 2.27 Å.", "r²SCAN": -5.1, "HSE06": -5.17, "PBEsol": -4.72}, {"member": "As_N–B_Ga(+2)", "note": "The As has 1 N at 2.10 Å, 1 B at 2.16 Å and 3 Ga at 2.30 to 2.49 Å.", "r²SCAN": -3.02, "HSE06": -2.95, "PBEsol": -2.76}, {"member": "As_N–B_Ga(0)", "note": "The As has 1 B at 2.02 Å and 3 Ga at 2.28 Å.", "r²SCAN": -5.06, "HSE06": -5.14, "PBEsol": -4.68}, {"member": "As_N–Be_Ga(+1)", "note": "The As has 1 Be at 2.21 Å, 1 N at 2.22 Å and 3 Ga at 2.30 to 2.50 Å. With the hole the far atoms feel only part of the charge that they do of a hole in the perfect crystal (72% in PBEsol). So some charge may have fallen towards that hole, or another final state may lie close by, and this shift is less sure.", "r²SCAN": -3.59, "HSE06": -3.44, "PBEsol": -3.33}, {"member": "As_N–Be_Ga(-1)", "note": "The As has 1 Be at 2.12 Å and 3 Ga at 2.26 Å.", "r²SCAN": -5.89, "HSE06": -5.98, "PBEsol": -5.47}, {"member": "As_N–Be_i(+2)", "note": "The As has 4 Ga at 2.26 to 2.28 Å and 1 Be at 2.90 Å.", "r²SCAN": -4.24, "HSE06": -4.3, "PBEsol": -3.88}, {"member": "As_N–Ca_Ga(+3)", "note": "The As has 2 N at 1.89 to 2.18 Å, 1 Ga at 2.39 Å and 1 Ca at 2.62 Å.", "r²SCAN": -1.83, "HSE06": -1.7, "PBEsol": -1.65}, {"member": "As_N–F_N(+2)", "note": "The As has 4 Ga at 2.23 to 2.28 Å.", "r²SCAN": -4.11, "HSE06": -4.17, "PBEsol": -3.76}, {"member": "As_N–F_N(0)", "note": "The As has 4 Ga at 2.27 to 2.33 Å.", "r²SCAN": -5.04, "HSE06": -5.11, "PBEsol": -4.67}, {"member": "As_N–F_i(-1)", "note": "The As has 4 Ga at 2.24 to 2.26 Å.", "r²SCAN": -5.39, "HSE06": -5.47, "PBEsol": -5.02}, {"member": "As_N–Ga_i(+1)", "note": "The As has 5 Ga at 2.30 to 2.43 Å.", "r²SCAN": -4.18, "HSE06": -4.22, "PBEsol": -3.85}, {"member": "As_N–Ga_i(+3)", "note": "The As has 5 Ga at 2.29 to 2.46 Å.", "r²SCAN": -3.31, "HSE06": -3.33, "PBEsol": -2.99}, {"member": "As_N–Ge_Ga(+1)", "note": "The As has 1 Ge at 2.24 Å and 3 Ga at 2.27 to 2.28 Å.", "r²SCAN": -4.22, "HSE06": -4.28, "PBEsol": -3.88}, {"member": "As_N–H_i(+1)", "note": "The As has 4 Ga at 2.27 to 2.28 Å.", "r²SCAN": -4.34, "HSE06": -4.4, "PBEsol": -3.98}, {"member": "As_N–H_i(-1)", "note": "The As has 4 Ga at 2.26 to 2.30 Å.", "r²SCAN": -5.51, "HSE06": -5.6, "PBEsol": -5.13}, {"member": "As_N–Li_Ga(-2)", "note": "The As has 1 Li at 2.26 Å and 3 Ga at 2.26 Å.", "r²SCAN": -6.47, "HSE06": -6.57, "PBEsol": -6.03}, {"member": "As_N–Li_Ga(0)", "note": "The As has 3 Ga at 2.34 to 2.35 Å, 1 Li at 2.39 Å and 3 N at 2.82 to 2.89 Å. In r²SCAN an atom of As_N–Li_Ga(0) moved 0.37 Å from the start, which was HSE06's shape, so the two functionals may differ on its structure. With the hole the lowest empty level lies only 0.19 eV in r²SCAN and 0.17 eV in PBEsol above the highest filled one, at this k-point, and the far atoms feel only part of the charge that they do of a hole in the perfect crystal (53% in r²SCAN, 61% in HSE06 and 57% in PBEsol). So some charge may have fallen towards that hole, or another final state may lie close by, and this shift is less sure.", "r²SCAN": -4.37, "HSE06": -4.05, "PBEsol": -4.05}, {"member": "As_N–Li_i(+1)", "note": "The As has 4 Ga at 2.26 to 2.28 Å and 1 Li at 2.56 Å.", "r²SCAN": -4.57, "HSE06": -4.64, "PBEsol": -4.21}, {"member": "As_N–O_N(+1)", "note": "The As has 4 Ga at 2.25 to 2.27 Å.", "r²SCAN": -4.61, "HSE06": -4.68, "PBEsol": -4.25}, {"member": "As_N–P_N(+2)", "note": "The As has 4 Ga at 2.31 to 2.52 Å and 1 P at 2.46 Å. With the hole the far atoms feel only part of the charge that they do of a hole in the perfect crystal (64% in r²SCAN and 67% in PBEsol). So some charge may have fallen towards that hole, or another final state may lie close by, and this shift is less sure.", "r²SCAN": -3.1, "HSE06": -3.01, "PBEsol": -2.85}, {"member": "As_N–P_N(0)", "note": "The As has 4 Ga at 2.24 to 2.27 Å.", "r²SCAN": -5.09, "HSE06": -5.17, "PBEsol": -4.72}, {"member": "As_N–Zn_Ga(-1)", "note": "The As has 3 Ga at 2.24 to 2.25 Å and 1 Zn at 2.26 Å.", "r²SCAN": -5.83, "HSE06": -5.93, "PBEsol": -5.43}, {"member": "As_N–v_Ga(-3)", "note": "The As has 3 Ga at 2.32 to 2.33 Å and 3 N at 2.88 to 2.92 Å.", "r²SCAN": -6.74, "HSE06": -6.84, "PBEsol": -6.29}, {"member": "As_N–v_N(+1)", "note": "The As has 4 Ga at 2.26 to 2.29 Å.", "r²SCAN": -4.66, "HSE06": -4.72, "PBEsol": -4.29}, {"member": "As_N–v_N(+3)", "note": "The As has 4 Ga at 2.24 to 2.32 Å.", "r²SCAN": -3.61, "HSE06": -3.63, "PBEsol": -3.27}, {"member": "As_N–v_N(-1)", "note": "The As has 4 Ga at 2.27 to 2.33 Å.", "r²SCAN": -5.33, "HSE06": -5.4, "PBEsol": -4.95}], "agreement": {"margin": 0.1, "all methods": {"on_each_member's_sign": {"agree": 29, "disagree": 0}, "on_each_pair's_order": {"agree": 376, "disagree": 4, "too_close_to_tell": 26}}, "HSE06 against r²SCAN": {"on_each_member's_sign": {"agree": 29, "disagree": 0}, "on_each_pair's_order": {"agree": 378, "disagree": 4, "too_close_to_tell": 24}, "mean_difference": -0.0228, "mean_absolute_difference_as_percent_of_the_mean_size": 1.8, "mean_absolute_difference_in_changes_between_members_as_percent_of_their_mean_size": 6.9}, "PBEsol against r²SCAN": {"on_each_member's_sign": {"agree": 29, "disagree": 0}, "on_each_pair's_order": {"agree": 380, "disagree": 0, "too_close_to_tell": 26}, "mean_difference": 0.34, "mean_absolute_difference_as_percent_of_the_mean_size": 7.6, "mean_absolute_difference_in_changes_between_members_as_percent_of_their_mean_size": 5.7}}}]}